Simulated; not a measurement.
{"material": "amorphous As₁₆Te₈₄", "family": "chalcogenide glasses", "design": {"Ge": 0, "As": 16, "Sb": 0, "Si": 0, "Ga": 0, "chalcogens": {"Te": 100}}, "nominal_atomic_percent": {"As": 16, "Te": 84.0}, "method": "One small cell of this glass, which a learned potential quenched from the melt. r²SCAN-D3 in the DFT code relaxed the atoms without spin, in a cell whose volume the potential had set, and HSE06 was run on the result. A gap lies between a cell's highest filled and lowest empty levels at Γ. The gap without tail states leaves about four orbitals per hundred atoms out of each band. The formation energy is from the elements' crystals, with no correction. The quench is many orders of magnitude faster than any real melt's, and the glass has no hydrogen or pores, so a deposited film may be denser or lighter. This composition may crystallise or unmix when it is really melted. In tests r²SCAN-D3 lowered the potential's resting cells by 20 to 75 meV/atom, so the potential's structures are approximate.", "check_against_measurements": "None of these values has been checked against measurements.", "atoms_in_the_cell": {"As": 12, "Te": 66}, "shows_crystalline_order": false, "formation_energy_ev_per_atom": 0.116, "r2scan_gap_ev": 0.37, "r2scan_gap_without_tail_states_ev": 0.847, "hse06_gap_ev": 0.522, "hse06_gap_without_tail_states_ev": 1.116, "relaxation": {"converged": true, "steps": 27, "energy_change_ev": -4.054, "largest_force_left_ev_per_angstrom": 0.04}, "structure_from_the_learned_potential": {"cubic_cell_side_angstrom": 13.928, "positions_angstrom": {"As": [[13.263, 12.228, 2.357], [10.767, 11.721, 7.509], [3.769, 2.616, 0.576], [5.217, 8.726, 10.016], [6.317, 1.994, 9.056], [6.646, 11.222, 13.656], [2.83, 0.204, 6.969], [9.401, 2.581, 0.185], [11.413, 8.022, 6.092], [7.596, 3.608, 1.6], [13.206, 10.287, 11.056], [11.019, 5.077, 11.098]], "Te": [[7.916, 11.281, 3.333], [11.161, 3.448, 7.858], [4.964, 0.235, 0.242], [3.866, 3.758, 10.81], [2.707, 9.568, 10.066], [1.371, 2.118, 5.889], [8.157, 0.917, 12.473], [5.087, 7.501, 12.403], [1.916, 5.613, 11.607], [11.664, 4.403, 3.635], [4.314, 2.699, 3.164], [10.183, 0.85, 1.993], [7.434, 8.736, 13.14], [8.453, 0.64, 8.149], [12.093, 13.659, 13.004], [12.383, 5.547, 13.356], [3.341, 12.836, 4.73], [2.737, 6.258, 0.776], [13.563, 2.696, 9.549], [7.27, 12.036, 10.284], [6.846, 12.996, 6.106], [8.344, 7.415, 3.845], [5.019, 13.851, 10.136], [9.105, 11.43, 0.848], [8.615, 5.493, 12.063], [3.658, 11.492, 12.199], [3.262, 4.001, 6.831], [9.592, 2.563, 4.217], [2.799, 10.394, 6.071], [8.741, 5.976, 1.177], [5.821, 4.035, 13.6], [1.591, 13.329, 1.521], [5.187, 9.158, 5.44], [5.375, 2.174, 6.561], [1.897, 7.924, 7.726], [6.349, 10.848, 7.813], [12.337, 13.745, 8.379], [6.531, 5.561, 4.822], [0.89, 12.483, 8.003], [8.898, 8.671, 6.493], [1.55, 6.532, 4.683], [2.772, 10.234, 0.585], [13.628, 9.414, 13.531], [9.45, 9.019, 9.819], [3.866, 7.36, 3.292], [9.906, 1.684, 10.438], [8.557, 4.511, 6.579], [0.149, 9.917, 3.346], [13.337, 2.301, 13.323], [5.379, 10.576, 1.985], [11.656, 7.297, 9.721], [7.538, 5.504, 9.094], [5.018, 6.62, 8.413], [10.532, 12.53, 4.986], [0.37, 12.64, 11.662], [2.33, 1.495, 10.342], [0.551, 2.003, 1.886], [6.21, 0.695, 2.726], [12.761, 9.967, 7.314], [0.361, 5.76, 2.188], [11.19, 8.045, 13.874], [11.527, 8.803, 3.545], [10.67, 11.118, 11.279], [12.862, 4.913, 6.128], [13.09, 13.581, 4.628], [0.622, 5.394, 9.051]]}}, "structure_relaxed_by_dft": {"cubic_cell_side_angstrom": 13.928, "positions_angstrom": {"As": [[13.385, 12.203, 2.6], [10.858, 11.501, 7.331], [3.394, 3.424, 0.505], [5.135, 8.58, 10.471], [6.595, 2.173, 9.361], [6.33, 11.36, 13.544], [3.092, 0.371, 8.058], [9.415, 2.604, 0.17], [11.328, 7.937, 5.994], [7.441, 3.378, 1.446], [13.2, 10.209, 10.833], [10.929, 4.954, 11.091]], "Te": [[7.915, 11.645, 3.078], [11.368, 2.769, 7.107], [4.719, 0.495, 0.491], [3.586, 3.989, 10.33], [2.62, 9.42, 10.463], [1.644, 1.904, 6.414], [8.037, 1.088, 12.474], [5.399, 7.251, 12.669], [1.347, 5.33, 11.412], [11.073, 4.816, 3.582], [3.932, 3.603, 3.127], [10.061, 0.748, 1.989], [7.61, 9.082, 13.438], [8.825, 1.04, 8.469], [12.116, 13.485, 13.47], [12.425, 5.656, 13.158], [3.93, 12.737, 5.34], [2.62, 6.058, 0.39], [12.928, 2.733, 9.398], [7.406, 12.027, 10.344], [6.613, 12.356, 6.055], [8.047, 8.636, 3.764], [5.254, 13.919, 10.505], [9.231, 11.356, 0.572], [8.571, 5.665, 12.137], [3.753, 11.523, 12.424], [3.753, 3.779, 6.49], [9.563, 2.511, 4.075], [2.9, 10.242, 6.27], [8.313, 5.835, 1.402], [5.801, 3.544, 13.267], [1.677, 13.255, 1.577], [4.909, 8.471, 5.499], [5.923, 2.133, 6.771], [2.018, 7.754, 8.181], [6.286, 10.659, 8.239], [12.78, 13.547, 7.986], [7.205, 5.865, 4.423], [1.403, 12.26, 8.4], [9.025, 9.046, 6.714], [2.134, 6.415, 4.394], [2.567, 10.292, 0.729], [13.297, 9.772, 13.497], [9.287, 8.679, 9.77], [4.073, 8.006, 2.901], [10.299, 0.811, 10.893], [8.92, 5.29, 6.487], [0.016, 9.698, 3.034], [13.3, 2.05, 13.351], [5.195, 10.858, 2.043], [11.645, 7.005, 9.458], [7.689, 5.558, 9.108], [4.716, 6.66, 8.688], [10.578, 12.53, 4.799], [13.907, 12.718, 11.317], [2.476, 1.434, 10.57], [0.575, 1.928, 1.927], [5.426, 1.188, 3.012], [12.863, 9.893, 6.932], [0.479, 5.891, 2.196], [11.135, 8.1, 13.595], [11.166, 8.655, 3.408], [10.69, 11.019, 10.501], [13.208, 4.26, 5.322], [13.159, 13.623, 4.901], [0.205, 5.28, 8.772]]}}, "run_times": ["a learned potential's quench at 0.5 K/ps in LAMMPS, 4 melts to a run, 4 runs (400 atoms): 4,820 to 6,096 s each on 4 vCPUs (AMD EPYC).", "a learned potential's quench of 6 small cells in LAMMPS (77 atoms): 181 s on 4 vCPUs (AMD EPYC).", "r²SCAN-D3 relaxation, 6 runs (77 to 83 atoms): 286 to 780 s each on 16 vCPUs (Intel Xeon).", "r²SCAN-D3 single point, 6 runs (77 to 83 atoms): 12 to 41 s each on 16 vCPUs (Intel Xeon).", "HSE06 single point, 6 runs (77 to 83 atoms): 37 to 104 s each on 16 vCPUs (Intel Xeon)."]}